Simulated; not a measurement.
{"formula": "Sc3Pd4In4", "space_group": "Immm", "property": "plasma frequency and Fermi velocity", "method": {"name": "r²SCAN", "program": "The DFT code and BoltzTraP2 26.3.1", "known_error": "In our tests on 28 metals, its plasma frequencies missed the measured ones by 13% in the median and were mostly too high, most of all in the magnets Fe and FeSn, at 1.7 and 2.6 times the measured."}, "notes": ["BoltzTraP2 interpolated the bands from 405 irreducible k-points. The sums over the Fermi surface are at 300 K, without spin–orbit coupling. The plasma frequency is Drude's, unscreened. All electrons are taken to have one mean free path λ, which isn't calculated. Correlations that make electrons heavier are left out."], "caution": "The crystal's structure or ground state is in some doubt; see the notes after the results.", "values": {"plasma_frequency_eV": 3.47, "rms_fermi_velocity_1e5_m_per_s": 4.66, "resistivity_times_mean_free_path_1e-16_ohm_m2": 21.1, "lowest_plasma_frequency_eV": 2.54, "highest_plasma_frequency_eV": 4.36, "resistivity_times_mean_free_path_along_best_axis_1e-16_ohm_m2": 12.3, "resistivity_times_mean_free_path_along_worst_axis_1e-16_ohm_m2": 33.4}, "structure": {"cell": {"a": 3.387, "b": 7.871, "c": 16.245}, "sites": [["Sc", "2a", 0, 0, 0], ["Sc", "4j", 0.5, 0, 0.3982], ["Pd", "4h", 0, 0.1946, 0.5], ["Pd", "4i", 0, 0, 0.2551], ["In", "8l", 0, 0.3082, 0.3397]], "relaxed_in": "r²SCAN", "starting_structure": "a guess, made by putting other elements into a known structure and scaling its cell"}, "ground_state": {"method": "r²SCAN", "program": "dft", "energy_above_hull_meV_per_atom": 96, "magnetic_order": "none"}, "notes_on_the_results": {"notes": ["The plasma frequency is 4.36 eV along a, 3.26 along c and 2.54 along b, with a root mean square of 3.47. On their own k-mesh, these sums have 0.42 states per eV and atom at the Fermi level.", "The resistivity times λ is 12.3 × 10⁻¹⁶ Ω m² along a, 32.2 along c and 33.4 along b, with a harmonic mean of 21.1.", "The remaining notes are on the crystal's structure and ground state.", "The crystal's relaxation moved far from the starting structure."]}, "run_times": {"this_property": ["r²SCAN single point with band energies, 5 runs (11 atoms, 225 k-points): from 9 s (bands at 66 k-points) to 29 s (bands at 405 k-points) on 16 vCPUs (AMD EPYC), summing to 1.7 min.", "BoltzTraP2, band interpolation and Boltzmann transport, 3 runs (11 atoms, 8 bands): from 6 s (66 irreducible k-points) to 6 s (405 irreducible k-points) on 4 vCPUs (AMD EPYC), summing to 18 s.", "Together these used 29 vCPU-minutes."]}}